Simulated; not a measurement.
{"material": "I4/mmm Ba₄Sb₂O(001) on P-3m1 Tm₂O₂S(01-11)", "family": "junctions of semiconductors and insulators", "design": {"substrate": "Tm2O2S", "film": "Ba4Sb2O", "fit": 1}, "method": "One abrupt interface between two stoichiometric slabs in vacuum, at 0 K, with the film strained to the substrate. Each crystal was relaxed beforehand in r²SCAN+rVV10 in VASP. The learned potential PET-MAD ranked its faces and endings, and with D3 chose the arrangement, and but for a ferromagnet set the film's thinning and inner displacements and each slab's far face, which DFT holds as they are. r²SCAN+rVV10 in our DFT code (PAW, 480 eV, dipole correction) relaxed up to 6 Å on each side of the interface, and the same atoms of each slab alone, for up to three pairs of endings. The values are those of the pair with the highest work of separation less what its two cuts cost in the potential. Band edges are those of the unstrained bulk crystals in HSE06, plus any spin–orbit shift from r²SCAN in VASP, lined up by the atoms' potentials in each slab's middle, and followed to the interface along any field there.", "check_against_measurements": {"summary": "The valence offsets were compared with published measurements on 103 pairs, whatever face was measured, and the conduction offsets on 40, many of them derived from measured gaps. They were 0.91 and 0.93 eV off (root mean square). Half of the valence offsets were within 0.38 eV, but 19 missed by over 1 eV, and the worst by 3.9 eV. Sorted afterwards, those with a face that is said to be made neutral by a partly filled plane, or with a warning of a field, did no better than predicting no change, and those with a gap of over 6 eV were about 1.2 eV off. The work and the dipole are unchecked. About a fifth of the library was added after this comparison: most of its magnets, ordered alloys and semimetals, every crystal of over 24 atoms, and those with Pr, Nd or a noble gas.", "properties": {"valence offset": {"bar": "missed, with a mean error in a change of 0.92 eV, against a bar of 0.35 and 1.76 for predicting no change", "least_change_taken_as_resolved": "0.95 eV"}, "conduction offset": {"bar": "missed, with a mean error in a change of 0.70 eV, against a bar of 0.35 and 1.42 for predicting no change", "least_change_taken_as_resolved": "0.95 eV"}}}, "known_limit": "Where our DFT code holds a lanthanide's 4f shell in the core, it uses pslibrary's PAW files with an added f projector. That projector was set by agreement with VASP, so a repeat in VASP isn't wholly independent. Our DFT code often warns that a k-mesh, which is shifted off Γ, lacks the crystal's symmetry. For 107 bulk crystals with that warning, the HSE06 gaps were within 0.1 eV of VASP's. Its effect on the slabs is untested.", "warnings": ["The 4f electrons of Tm are held in the core, as for a trivalent atom.", "Nothing tests whether the two crystals would react, or whether this interface could be grown. Other faces, endings or oxygen contents can give very different values."], "substrate": {"formula": "Tm2O2S", "space_group": "P-3m1", "lattice_lengths_A": [3.705, 3.705, 6.474], "face": "(01-11)", "cells_in_the_ending": 1, "outer_planes_before_relaxing": "O, Tm₂S at 0.9 Å, O at 1.7 Å, O at 2.9 Å", "hse06_gap_eV": 4.13, "spin_orbit_coupling_included": true, "bare_ionisation_energy_eV": 6.07, "bare_electron_affinity_eV": 1.94}, "film": {"formula": "Ba4Sb2O", "space_group": "I4/mmm", "lattice_lengths_A": [5.251, 5.251, 18.231], "face": "(001)", "cells_in_the_ending": 1, "outer_planes_before_relaxing": "Ba, Sb at 0.6 Å", "hse06_gap_eV": 0.96, "spin_orbit_coupling_included": true, "bare_ionisation_energy_eV": 3.39, "bare_electron_affinity_eV": 2.43}, "fit": "4 cells of Ba₄Sb₂O(001) on 4 of Tm₂O₂S(01-11), with [1-10] along [2-1-10], in 107.1 Å² and 224 atoms; the film is strained by −0.2% and −2.7% in the plane and +1.1% along its normal", "values": {"valence_offset_eV": 2.15, "conduction_offset_eV": -1.02, "work_of_separation_J_per_m2": 0.45, "shortest_distance_across_A": 3.01, "interface_dipole_eV": -0.53, "alignment": "straddling (type I), with the lower conduction edge in Ba₄Sb₂O and the higher valence edge in Ba₄Sb₂O"}, "standard_errors": {}, "definitions": {"valence_offset_eV": "The film's valence edge less the substrate's.", "conduction_offset_eV": "The film's conduction edge less the substrate's.", "work_of_separation_J_per_m2": "The energy to part the interface into two relaxed slabs, with the film still strained.", "shortest_distance_across_A": "The shortest distance between an atom of the substrate and one of the film.", "interface_dipole_eV": "How far joining raises the film's levels against the substrate's, from where a common vacuum level puts them."}, "search": ["the learned potential PET-MAD, with D3's dispersion, relaxed 32 placings, and has a work of separation of 0.45 J/m² for this one", "Tm₂O₂S ends, before relaxing and in one cell of its face, in O, Tm₂S at 0.9 Å, O at 1.7 Å, O at 2.9 Å", "Ba₄Sb₂O ends, before relaxing and in one cell of its face, in Ba, Sb at 0.6 Å", "the potential has no spin, and was given Y in place of Tm"], "other_endings": [], "bonding": "shortest distance across 3.01 Å (Ba–O, the film's atom first); contacts within 1.17 times their covalent radii and 0.7 Å of both atoms' shortest: Ba–O 3.7 per nm² at 3.01–3.11 Å, Ba–S 1.9 per nm² at 3.43 Å, Ba–Tm 3.7 per nm² at 3.48–3.66 Å, Sb–Tm 3.7 per nm² at 3.69–3.82 Å", "structure": {"cell_A": [[-7.411, 0.0, 0.0], [0.0, -14.451, 0.0], [0.0, 0.0, 60.48]], "symbols": "O Tm S Tm O O Tm S Tm O O Tm S Tm O O Tm S Tm O O Tm S Tm O O Tm S Tm O O Tm S Tm O O Tm S Tm O O Tm S Tm O O Tm S Tm O O Tm S Tm O O Tm S Tm O O Tm S Tm O O Tm S Tm O O Tm S Tm O O Tm S Tm O O Tm S Tm O O Tm S Tm O O Tm S Tm O O Tm S Tm O O Tm S Tm O O Tm S Tm O O Tm S Tm O O Tm S Tm O O Tm S Tm O O Tm S Tm O O Tm S Tm O O Tm S Tm O Ba Sb Ba Ba O Sb Ba Ba Sb Ba Ba O Sb Ba Ba Sb Ba Ba O Sb Ba Ba Sb Ba Ba O Sb Ba Ba Sb Ba Ba O Sb Ba Ba Sb Ba Ba O Sb Ba Ba Sb Ba Ba O Sb Ba Ba Sb Ba Ba O Sb Ba Ba Sb Ba Ba O Sb Ba Ba Sb Ba Ba O Sb Ba Ba Sb Ba Ba O Sb Ba Ba Sb Ba Ba O Sb Ba", "substrate_atoms": 140, "positions_from_the_learned_potential_A": [[-3.71, -2.66, 7.07], [-1.85, -3.68, 7.72], [-3.7, -5.9, 7.69], [-3.71, -0.74, 8.11], [-1.85, -1.71, 8.85], [-1.85, -4.21, 9.91], [-3.71, -5.21, 10.66], [-3.71, -0.08, 10.85], [-1.85, -2.2, 11.01], [-3.7, -3.21, 11.72], [-3.71, -5.65, 12.95], [-1.85, -6.63, 13.65], [-1.85, -1.52, 13.8], [-3.71, -3.64, 13.94], [-1.85, -4.63, 14.65], [-1.85, -7.08, 15.82], [-1.85, -0.83, 16.53], [-3.71, -2.95, 16.67], [-1.85, -5.07, 16.82], [-3.71, -6.05, 17.52], [-1.85, -1.27, 18.7], [-3.71, -2.26, 19.4], [-1.85, -4.38, 19.55], [-3.71, -6.49, 19.69], [-3.71, -0.25, 20.4], [-3.7, -2.68, 21.64], [-1.88, -3.69, 22.38], [-3.71, -5.83, 22.54], [-3.7, -0.69, 22.68], [-1.84, -1.67, 23.47], [-1.94, -4.18, 24.58], [-3.77, -5.09, 25.48], [-5.57, -7.23, 25.65], [-1.83, -2.17, 25.72], [-3.77, -3.02, 26.32], [-1.85, -9.89, 7.07], [-0.0, -10.9, 7.72], [-1.85, -13.12, 7.69], [-1.85, -7.96, 8.11], [-7.41, -8.94, 8.85], [-7.41, -11.43, 9.91], [-1.85, -12.43, 10.66], [-1.85, -7.3, 10.85], [-7.41, -9.43, 11.01], [-1.85, -10.44, 11.72], [-1.85, -12.88, 12.95], [-7.41, -13.86, 13.65], [-0.0, -8.75, 13.8], [-1.85, -10.87, 13.94], [-7.41, -11.85, 14.65], [-0.0, -14.3, 15.82], [-7.41, -8.06, 16.53], [-1.85, -10.18, 16.67], [-0.0, -12.3, 16.82], [-1.85, -13.28, 17.52], [-0.0, -8.5, 18.7], [-1.85, -9.48, 19.4], [-0.0, -11.6, 19.55], [-1.85, -13.72, 19.69], [-1.85, -7.48, 20.4], [-1.84, -9.93, 21.64], [-7.38, -10.91, 22.38], [-1.84, -13.04, 22.47], [-1.85, -7.91, 22.65], [-0.01, -8.9, 23.48], [-7.33, -11.4, 24.57], [-1.83, -12.43, 25.1], [-3.69, -0.0, 25.65], [-0.02, -9.4, 25.73], [-1.84, -10.6, 26.3], [-7.41, -2.66, 7.07], [-5.56, -3.68, 7.72], [-7.41, -5.9, 7.69], [-0.0, -0.74, 8.11], [-5.56, -1.71, 8.85], [-5.56, -4.21, 9.91], [-7.41, -5.21, 10.66], [-7.41, -0.08, 10.85], [-5.56, -2.2, 11.01], [-7.41, -3.21, 11.72], [-0.0, -5.65, 12.95], [-5.56, -6.63, 13.65], [-5.56, -1.52, 13.8], [-0.0, -3.64, 13.94], [-5.56, -4.63, 14.65], [-5.56, -7.08, 15.82], [-5.56, -0.83, 16.53], [-0.0, -2.95, 16.67], [-5.56, -5.07, 16.82], [-7.41, -6.05, 17.52], [-5.56, -1.27, 18.7], [-7.41, -2.26, 19.4], [-5.56, -4.38, 19.55], [-0.0, -6.49, 19.69], [-7.41, -0.25, 20.4], [-0.01, -2.7, 21.64], [-5.54, -3.71, 22.31], [-0.01, -5.81, 22.47], [-7.41, -0.69, 22.64], [-5.57, -1.7, 23.4], [-5.54, -4.2, 24.5], [-0.03, -5.2, 25.09], [-1.88, -7.2, 25.66], [-5.65, -2.24, 25.53], [-0.02, -3.38, 26.3], [-5.56, -9.89, 7.07], [-3.71, -10.9, 7.72], [-5.56, -13.12, 7.69], [-5.56, -7.96, 8.11], [-3.71, -8.94, 8.85], [-3.7, -11.43, 9.91], [-5.56, -12.43, 10.66], [-5.56, -7.3, 10.85], [-3.7, -9.43, 11.01], [-5.56, -10.44, 11.72], [-5.56, -12.88, 12.95], [-3.71, -13.86, 13.65], [-3.71, -8.75, 13.8], [-5.56, -10.87, 13.94], [-3.71, -11.85, 14.65], [-3.71, -14.3, 15.82], [-3.71, -8.06, 16.53], [-5.56, -10.18, 16.67], [-3.71, -12.3, 16.82], [-5.56, -13.28, 17.52], [-3.71, -8.5, 18.7], [-5.56, -9.48, 19.4], [-3.71, -11.6, 19.55], [-5.56, -13.72, 19.69], [-5.56, -7.48, 20.4], [-5.56, -9.91, 21.64], [-3.72, -10.94, 22.3], [-5.55, -13.06, 22.54], [-5.56, -7.91, 22.68], [-3.7, -8.92, 23.4], [-3.72, -11.43, 24.49], [-5.5, -12.32, 25.45], [-7.38, -14.43, 25.67], [-3.61, -9.47, 25.52], [-5.48, -10.26, 26.32], [-0.88, -12.23, 53.41], [-4.59, -12.23, 52.82], [-2.73, -14.04, 50.38], [-2.74, -10.42, 50.38], [-0.88, -12.22, 50.76], [-4.59, -12.23, 47.71], [-0.88, -12.23, 47.1], [-4.59, -12.23, 44.19], [-0.88, -12.23, 43.58], [-2.73, -10.42, 41.04], [-2.74, -14.03, 41.04], [-4.59, -12.23, 41.04], [-0.89, -12.23, 38.5], [-4.59, -12.23, 37.88], [-0.88, -12.23, 34.98], [-4.59, -12.23, 34.37], [-2.75, -14.02, 31.79], [-2.79, -10.42, 31.68], [-0.92, -12.21, 31.42], [-4.65, -12.26, 29.23], [-0.99, -12.14, 28.72], [-0.88, -5.0, 53.41], [-4.59, -5.0, 52.82], [-2.73, -6.81, 50.38], [-2.74, -3.2, 50.38], [-0.88, -5.0, 50.76], [-4.59, -5.0, 47.71], [-0.88, -5.0, 47.1], [-4.59, -5.0, 44.19], [-0.88, -5.0, 43.58], [-2.73, -3.2, 41.04], [-2.74, -6.81, 41.04], [-4.59, -5.0, 41.04], [-0.89, -5.0, 38.5], [-4.59, -5.0, 37.88], [-0.88, -5.0, 34.98], [-4.59, -5.0, 34.37], [-2.7, -6.83, 31.62], [-2.72, -3.23, 31.77], [-0.84, -4.98, 31.42], [-4.53, -5.03, 29.21], [-0.75, -4.91, 28.71], [-4.59, -1.39, 53.41], [-0.88, -1.39, 52.82], [-6.44, -3.2, 50.38], [-6.44, -14.03, 50.38], [-4.59, -1.39, 50.76], [-0.89, -1.39, 47.71], [-4.59, -1.39, 47.1], [-0.88, -1.39, 44.19], [-4.59, -1.39, 43.58], [-6.44, -14.03, 41.04], [-6.44, -3.2, 41.04], [-0.88, -1.39, 41.04], [-4.59, -1.39, 38.5], [-0.88, -1.39, 37.88], [-4.59, -1.39, 34.98], [-0.88, -1.39, 34.37], [-6.39, -3.19, 31.7], [-6.47, -14.06, 31.63], [-4.55, -1.39, 31.48], [-0.93, -1.39, 29.29], [-4.36, -1.38, 28.72], [-4.59, -8.61, 53.41], [-0.88, -8.62, 52.82], [-6.44, -10.42, 50.38], [-6.44, -6.81, 50.38], [-4.59, -8.61, 50.76], [-0.89, -8.61, 47.71], [-4.59, -8.61, 47.1], [-0.88, -8.61, 44.19], [-4.59, -8.62, 43.58], [-6.44, -6.81, 41.04], [-6.44, -10.42, 41.04], [-0.88, -8.61, 41.04], [-4.59, -8.61, 38.5], [-0.88, -8.61, 37.88], [-4.59, -8.61, 34.98], [-0.88, -8.62, 34.37], [-6.46, -10.45, 31.77], [-6.42, -6.8, 31.79], [-4.62, -8.61, 31.47], [-0.83, -8.62, 29.29], [-4.81, -8.6, 28.72]], "relaxed_positions_A": [[-3.71, -2.66, 7.07], [-1.85, -3.68, 7.72], [-3.7, -5.9, 7.69], [-3.71, -0.74, 8.11], [-1.85, -1.71, 8.85], [-1.85, -4.21, 9.91], [-3.71, -5.21, 10.66], [-3.71, -0.08, 10.85], [-1.85, -2.2, 11.01], [-3.7, -3.21, 11.72], [-3.71, -5.65, 12.95], [-1.85, -6.63, 13.65], [-1.85, -1.52, 13.8], [-3.71, -3.64, 13.94], [-1.85, -4.63, 14.65], [-1.85, -7.08, 15.82], [-1.85, -0.83, 16.53], [-3.71, -2.95, 16.67], [-1.85, -5.07, 16.82], [-3.71, -6.05, 17.52], [-1.85, -1.27, 18.7], [-3.71, -2.26, 19.4], [-1.85, -4.38, 19.55], [-3.71, -6.49, 19.69], [-3.71, -0.25, 20.4], [-3.7, -2.68, 21.57], [-1.88, -3.66, 22.28], [-3.71, -5.81, 22.43], [-3.71, -0.69, 22.61], [-1.84, -1.67, 23.31], [-1.92, -4.16, 24.4], [-3.76, -5.06, 25.23], [-5.56, -7.2, 25.42], [-1.83, -2.17, 25.5], [-3.76, -3.02, 26.04], [-1.85, -9.89, 7.07], [-0.0, -10.9, 7.72], [-1.85, -13.12, 7.69], [-1.85, -7.96, 8.11], [-7.41, -8.94, 8.85], [-7.41, -11.43, 9.91], [-1.85, -12.43, 10.66], [-1.85, -7.3, 10.85], [-7.41, -9.43, 11.01], [-1.85, -10.44, 11.72], [-1.85, -12.88, 12.95], [-7.41, -13.86, 13.65], [0.0, -8.75, 13.8], [-1.85, -10.87, 13.94], [-7.41, -11.85, 14.65], [0.0, -14.3, 15.82], [-7.41, -8.06, 16.53], [-1.85, -10.18, 16.67], [0.0, -12.3, 16.82], [-1.85, -13.28, 17.52], [0.0, -8.5, 18.7], [-1.85, -9.48, 19.4], [0.0, -11.6, 19.55], [-1.85, -13.72, 19.69], [-1.85, -7.48, 20.4], [-1.84, -9.92, 21.57], [-7.38, -10.88, 22.28], [-1.84, -13.02, 22.37], [-1.85, -7.91, 22.58], [-0.01, -8.89, 23.32], [-7.34, -11.39, 24.41], [-1.84, -12.38, 24.94], [-3.7, 0.02, 25.42], [-0.02, -9.4, 25.51], [-1.84, -10.53, 26.01], [-7.41, -2.66, 7.07], [-5.56, -3.68, 7.72], [-7.41, -5.9, 7.69], [-0.0, -0.74, 8.11], [-5.56, -1.71, 8.85], [-5.56, -4.21, 9.91], [-7.41, -5.21, 10.66], [-7.41, -0.08, 10.85], [-5.56, -2.2, 11.01], [-7.41, -3.21, 11.72], [0.0, -5.65, 12.95], [-5.56, -6.63, 13.65], [-5.56, -1.52, 13.8], [0.0, -3.64, 13.94], [-5.56, -4.63, 14.65], [-5.56, -7.08, 15.82], [-5.56, -0.83, 16.53], [0.0, -2.95, 16.67], [-5.56, -5.07, 16.82], [-7.41, -6.05, 17.52], [-5.56, -1.27, 18.7], [-7.41, -2.26, 19.4], [-5.56, -4.38, 19.55], [0.0, -6.49, 19.69], [-7.41, -0.25, 20.4], [-0.01, -2.7, 21.57], [-5.55, -3.68, 22.21], [-0.01, -5.8, 22.37], [-7.41, -0.69, 22.58], [-5.57, -1.68, 23.25], [-5.55, -4.17, 24.33], [-0.01, -5.16, 24.93], [-1.87, -7.17, 25.43], [-5.64, -2.24, 25.34], [-0.01, -3.31, 26.01], [-5.56, -9.89, 7.07], [-3.71, -10.9, 7.72], [-5.56, -13.12, 7.69], [-5.56, -7.96, 8.11], [-3.71, -8.94, 8.85], [-3.7, -11.43, 9.91], [-5.56, -12.43, 10.66], [-5.56, -7.3, 10.85], [-3.7, -9.43, 11.01], [-5.56, -10.44, 11.72], [-5.56, -12.88, 12.95], [-3.71, -13.86, 13.65], [-3.71, -8.75, 13.8], [-5.56, -10.87, 13.94], [-3.71, -11.85, 14.65], [-3.71, -14.3, 15.82], [-3.71, -8.06, 16.53], [-5.56, -10.18, 16.67], [-3.71, -12.3, 16.82], [-5.56, -13.28, 17.52], [-3.71, -8.5, 18.7], [-5.56, -9.48, 19.4], [-3.71, -11.6, 19.55], [-5.56, -13.72, 19.69], [-5.56, -7.48, 20.4], [-5.56, -9.9, 21.57], [-3.71, -10.91, 22.21], [-5.55, -13.04, 22.43], [-5.56, -7.92, 22.61], [-3.69, -8.91, 23.25], [-3.71, -11.4, 24.32], [-5.5, -12.28, 25.22], [-7.39, -14.4, 25.43], [-3.62, -9.47, 25.33], [-5.5, -10.25, 26.04], [-0.89, -12.24, 53.16], [-4.6, -12.25, 52.58], [-2.75, -14.05, 50.13], [-2.75, -10.44, 50.13], [-0.89, -12.24, 50.52], [-4.6, -12.24, 47.46], [-0.9, -12.24, 46.85], [-4.6, -12.24, 43.95], [-0.89, -12.25, 43.34], [-2.74, -10.44, 40.79], [-2.75, -14.05, 40.79], [-4.6, -12.24, 40.8], [-0.9, -12.24, 38.25], [-4.6, -12.24, 37.64], [-0.9, -12.24, 34.74], [-4.6, -12.25, 34.12], [-2.76, -14.04, 31.54], [-2.79, -10.43, 31.42], [-0.92, -12.23, 31.13], [-4.65, -12.25, 28.94], [-0.96, -12.2, 28.49], [-0.89, -5.02, 53.16], [-4.6, -5.02, 52.58], [-2.75, -6.83, 50.13], [-2.75, -3.21, 50.13], [-0.89, -5.02, 50.52], [-4.6, -5.02, 47.46], [-0.9, -5.02, 46.85], [-4.6, -5.02, 43.95], [-0.89, -5.02, 43.34], [-2.74, -3.21, 40.79], [-2.75, -6.83, 40.79], [-4.6, -5.02, 40.8], [-0.9, -5.02, 38.25], [-4.6, -5.02, 37.64], [-0.9, -5.02, 34.74], [-4.6, -5.02, 34.12], [-2.73, -6.85, 31.4], [-2.73, -3.23, 31.52], [-0.87, -5.01, 31.13], [-4.55, -5.03, 28.93], [-0.82, -4.97, 28.49], [-4.6, -1.41, 53.16], [-0.89, -1.41, 52.58], [-6.45, -3.21, 50.13], [-6.45, -14.05, 50.13], [-4.6, -1.4, 50.52], [-0.9, -1.41, 47.46], [-4.6, -1.4, 46.85], [-0.9, -1.41, 43.95], [-4.6, -1.41, 43.34], [-6.45, -14.05, 40.79], [-6.45, -3.21, 40.79], [-0.89, -1.4, 40.8], [-4.6, -1.41, 38.25], [-0.9, -1.4, 37.64], [-4.6, -1.41, 34.74], [-0.89, -1.41, 34.12], [-6.41, -3.2, 31.42], [-6.47, -14.07, 31.4], [-4.57, -1.4, 31.21], [-0.94, -1.41, 29.02], [-4.38, -1.37, 28.48], [-4.6, -8.63, 53.16], [-0.89, -8.63, 52.58], [-6.45, -10.44, 50.13], [-6.45, -6.83, 50.13], [-4.6, -8.63, 50.52], [-0.9, -8.63, 47.46], [-4.6, -8.63, 46.85], [-0.9, -8.63, 43.95], [-4.6, -8.63, 43.34], [-6.45, -6.83, 40.79], [-6.45, -10.44, 40.79], [-0.89, -8.63, 40.8], [-4.6, -8.63, 38.25], [-0.9, -8.63, 37.64], [-4.6, -8.63, 34.74], [-0.89, -8.63, 34.12], [-6.47, -10.46, 31.52], [-6.44, -6.81, 31.54], [-4.63, -8.62, 31.2], [-0.85, -8.63, 29.02], [-4.83, -8.59, 28.48]], "largest_force_eV_per_A": 0.012}, "run_times": ["structure search with the learned potential PET-MAD and D3 (224 atoms): 294 s on 16 vCPUs (AMD EPYC).", "r²SCAN+rVV10 potentials and edges of a bulk crystal in our DFT code, 2 runs (5 to 7 atoms): 7 to 8 s each on 16 vCPUs (AMD EPYC, Intel Xeon).", "HSE06 band edges of a bulk crystal in our DFT code (5 atoms): 21 s on 16 vCPUs (AMD EPYC).", "HSE06 band edges of a bulk crystal in our DFT code (7 atoms): 7 s on 16 vCPUs (AMD EPYC).", "r²SCAN+rVV10 relaxation of a slab in our DFT code, 3 runs (84 to 224 atoms): 77 to 2,076 s each on 16 vCPUs (AMD EPYC, Intel Xeon).", "r²SCAN+rVV10 single point of a slab in our DFT code (224 atoms): 308 s on 60 vCPUs (AMD EPYC).", "r²SCAN+rVV10 single point of a slab in our DFT code, 2 runs (84 to 140 atoms): 84 to 133 s each on 16 vCPUs (AMD EPYC)."]}